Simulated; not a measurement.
{"property": "local vibrational modes of a defect", "host": "monoclinic HfO₂", "formula": "HfO2", "defect": "C on a site of O paired with In on a site of Hf", "symbol": "C_O–In_Hf", "charge": "0", "space_group_of_the_host": "P2_1/c", "series": ["Local modes of C on a site of O paired with another defect, in monoclinic HfO₂", "Local modes of C_O–In_Hf in monoclinic HfO₂, by charge", "Local modes of C_O–In_Hf(0) across hosts"], "method": "Every value is calculated by DFT, and not measured, in the plane-wave PAW program VASP 6.6.1, and is in the meta-GGA r²SCAN unless it's under another method's name. The cell has 96 sites, on the lattice of r²SCAN in our DFT code, with one mean-value k-point, a cutoff of 500 eV and the PAW files C_GW_new, Hf_sv_GW, In_d and O_GW_new. Each run began with a rough one in PBEsol. The form and spin that it starts from were the lowest at this charge in HSE06, in a search of many sites, shapes and spins in our DFT code, on an earlier build, in which this charge is stable for some Fermi levels. That leaves out states whose carrier spreads into the host's bands. Such a search misses a lower form in about 4% of cases. r²SCAN relaxed that start, and moved the light atom (C#1) by ±0.02 Å along three axes. The other force constants began as the perfect supercell's in r²SCAN, with guessed springs for new bonds. Those that a local mode needs were then calculated, by further moves along it, until at least 95% of it lay along calculated moves. That analysis is by our own code. To compare methods, the screened hybrid HSE06 and the GGAs PBEsol and RPBE were each set to relax the defect in that cell, and to move it there along the highest of those modes, up to three (only the highest of a degenerate set), allowing for a small change in their shape. All keep that one lattice. Each method's own would change its values. There is no dispersion term, spin–orbit coupling, temperature or zero-point expansion of the lattice.", "lab_check": "For modes of heavier atoms, r²SCAN passed a check against 45 measured lines in semiconductors, with none in an oxide. It found no mode for one. Its harmonic values of the rest were 2.0% off on average and 9% at worst, and its changes between defects in one host were 8% off, with the right sign in 269 of the 270 that were over 3%. HSE06 was about 2% off, and PBEsol and RPBE 3 to 4% too low. Over both H and heavier atoms, 45 isotope shifts were 4.6% off. Most of the measured lines were read in abstracts, reviews and tables, and no mode in a gap of the host's bands was among them.", "known_error": "In 95 defects in oxides, nitrides and other crystals with wide gaps, a cell of about twice this size changed local modes by 0.5% on average and 2.6% at most, but for one that relaxed otherwise. A 2×2×2 k-mesh changed those of about 120 defects by 0.2% on average and 3% at most. Harder PAW files at 950 eV changed 115 defects' modes by 0.5% on average and 7% at most. Moving every atom changed three defects' by at most 0.2%. A mode near a band's edge can count as local in one cell and not in another, and one can be missed if it's weakly localised, above all in a gap, or if it lies mostly on a displaced neighbour. Under 1,000 cm⁻¹ HSE06's values, which come from its forces, are now and then rough. ", "definitions": "A local mode here lies outside the perfect crystal's phonon bands (over 1% above their top, or in a gap and 2.5% clear of them), and has at least 30% of its kinetic energy on the light atoms and their neighbours. The defect's other atoms may have modes of their own, which are given apart, and only where they were calculated and lie over 2% above the bands. The point group is that of the atoms within about 3 Å of the defect, to 0.05 Å. Modes that it makes degenerate are given as one, at their mean, since the cell's shape and its k-points can split them, and can lower the point group too. Wavenumbers are harmonic unless they're called anharmonic, and are for each element's commonest isotope. Whether a mode shows in infrared absorption or Raman scattering isn't calculated. A light atom's force constants and own wavenumbers are with every other atom held, along its three principal axes, and aren't lines of a spectrum. Its quartiles are those of the wavenumbers among which its kinetic energy along that axis is shared once all atoms move. Inside the host's bands these are rough, since they rest mostly on the perfect crystal's force constants, and are no sharp lines. A small v is a vacancy.", "structure_in_r²SCAN": {"shape": "One C lies between the sites, with 1 O at 1.46 Å, 1 In at 2.11 Å and 2 Hf at 2.23 to 2.82 Å. One In lies on a 7-fold site of Hf, with 6 O at 2.06 to 2.50 Å and 1 C at 2.11 Å. A 3-fold site of O is empty, 1.09 Å from the C and 2.15 Å from the In. Those two atoms are 2.11 Å apart.", "point_group": "C1", "atoms_Å": {"C#1": "0.000 0.000 0.000", "O#2": "-0.060 -0.486 1.373", "In#3": "-1.158 -1.682 -0.533", "Hf#4": "1.806 1.119 -0.691", "Hf#5": "-1.593 0.711 2.220"}, "largest_force_left_eV/Å": 0.006}, "electrons_in_r²SCAN": {"net_spin_μB": 1, "moments_in_the_atoms'_spheres_μB": {"C#1": 0.44, "O#2": 0.05}, "least_gap_within_one_spin_at_the_k_point_eV": 1.84, "energies_of_other_net_spins_above_it_unrelaxed_eV": {"3 μB": 2.61}}, "top_of_the_host's_phonon_bands_in_r²SCAN": "820 cm⁻¹, from the force constants of a perfect cell of 144 sites. Those lack the long-range field of the longest longitudinal optical waves, which may lie higher, or in a gap. Without that field a gap among the optical bands can also close, and a mode in it then isn't listed.", "local_modes": [{"r²SCAN_wavenumber_cm⁻¹": 887, "degeneracy": 1, "lies": "8% above the host's phonon bands", "motion": "It mainly stretches O#2–C#1.", "shares_of_its_kinetic_energy": {"C#1": 0.59, "O#2": 0.38}, "moves_for_a_longest_of_1": {"C#1": "0.31 0.56 -0.77", "O#2": "0.07 -0.22 0.65"}, "changes_of_bonds_with_those_moves": {"C#1–O#2": 1.6, "C#1–In#3": 0.45, "C#1–Hf#4": -0.78, "C#1–Hf#5": 0.64}, "isotopes_in_r²SCAN": [{"change": "¹³C in place of ¹²C at C#1", "wavenumber_cm⁻¹": 867, "shift_cm⁻¹": -20.2}, {"change": "¹⁸O in place of ¹⁶O at O#2", "wavenumber_cm⁻¹": 869, "shift_cm⁻¹": -18.1}], "by_method_cm⁻¹": {"r²SCAN": 887, "HSE06": 932, "PBEsol": 940, "RPBE": 905}, "methods'_range_as_%_of_their_mean": 5.8}], "light_atoms_in_r²SCAN": [{"atom": "C#1", "neighbours_Å": {"O#2": 1.458, "In#3": 2.11, "Hf#4": 2.234, "Hf#5": 2.823}, "principal_axes": [{"axis": "-0.52 -0.70 0.49", "force_constant_eV/Å²": 24.7, "own_wavenumber_cm⁻¹": 749, "quartiles_cm⁻¹": [650, 890, 890]}, {"axis": "0.56 0.15 0.81", "force_constant_eV/Å²": 14.4, "own_wavenumber_cm⁻¹": 571, "quartiles_cm⁻¹": [290, 630, 680]}, {"axis": "0.64 -0.70 -0.31", "force_constant_eV/Å²": 7.44, "own_wavenumber_cm⁻¹": 411, "quartiles_cm⁻¹": [310, 420, 480]}]}], "bonds_by_method_Å": {"C#1–O#2": {"r²SCAN": 1.458, "HSE06": 1.444, "PBEsol": 1.424, "RPBE": 1.448}}, "host_crystal": {"primitive_cell_Å": ["5.1136 0.0000 -0.0068", "0.0000 5.1816 0.0000", "-0.8647 0.0000 5.2237"], "supercell_matrices": {"96 sites": [[0, 0, -2], [2, 0, 1], [-1, -2, 0]]}}, "run_times": ["r²SCAN relaxation, force constants and local modes, in VASP, in the small cell (96 atoms): 2,552 s on 32 vCPUs (Intel Xeon).", "HSE06 relaxation and displacements, in VASP, in the small cell (96 atoms): 9,556 s on 32 vCPUs (AMD EPYC).", "PBEsol relaxation and displacements, in VASP, in the small cell (96 atoms): 1,800 s on 32 vCPUs (Intel Xeon).", "RPBE relaxation and displacements, in VASP, in the small cell (96 atoms): 920 s on 32 vCPUs (AMD EPYC).", "r²SCAN single point at another spin, in VASP, in the small cell (96 atoms): 159 s on 32 vCPUs (AMD EPYC)."]}